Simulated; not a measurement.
{"reaction": "Rh(CH2CHCH2)3 + CH3OH → Rh(CH2CHCH2)2(CH3O) + CH3CHCH2", "what": "Protolysis in the gas: the CH3O of CH3OH takes the place of CH2CHCH2 on Rh, and that leaves with its H.", "abbreviations": {"CH2CHCH2": "allyl"}, "about": "One reaction of two uncharged molecules in the gas. The first is a precursor for atomic layer or chemical vapour deposition, a fragment of one or the product of its earlier exchanges, and the other a co-reactant, etchant, by-product or radical that it may meet. Such reactions run where doses overlap, and are only analogues of those on a surface. The reaction was listed by rule, so the same pair may react faster in another way, and its molecules may never have been made. Each is taken as a monomer, though some, such as BH3 and many of Al's, dimerise. Formulas show which atoms are joined, and no multiple bonds.", "method": {"program": "PySCF 2.15.1, in Gaussian basis sets with density fitting. Elements beyond Kr have scalar-relativistic core potentials, and lighter ones no relativity.", "search": "The learned potential OrbMol-v2 searched each molecule's shapes, conformers and spins. It sought the path from random guesses with the bonds half made, and by drawing the free molecules together, and followed each saddle down on both sides. Isomers of one complex are taken to interconvert freely.", "structures": "The lowest few forms of each molecule and the lowest path's saddles were relaxed in ωB97X-D3(BJ), in def2-TZVP with def2-SVP on C and H. So were that path's intermediates, and the reactants' complex and the deepest one where the potential binds them by over 34 kJ/mol, in one whole spin. That functional also gave the harmonic vibrations (by finite differences), the dipoles, the Mayer bond orders and the Hirshfeld charges, whose free atoms are spherical, spin-restricted Hartree–Fock ones.", "energies": "Single points on those structures in def2-TZVPD, with no counterpoise correction. ωB97M-V is the main method, and each molecule has the spin that is lowest in it. Open shells are unrestricted, and so is a singlet saddle, pair's complex or molecule with a partly filled d shell, where ωB97X-D3(BJ) finds that lower. Those states were tested for stability only in that functional, from which the others start. The d⁰ molecules of Cr, Ru and Os were tested too, unless a doubt says otherwise, but are taken as open shells only where all four functionals prefer that by 8 kJ/mol or more, since exact exchange favours it. Other singlet molecules are restricted and untested. r²SCAN has no exact exchange, and usually puts barriers too low. Spin–orbit coupling is left out, but for the levels of free O, OH and halogen atoms, which are from separate first-order PBE0 runs in our DFT code.", "thermal_terms": "Ideal gases at 1 bar, of rigid rotors with unscaled harmonic vibrations, each in one conformer. The entropy of modes under about 100 cm⁻¹ is damped by Grimme's formula. All the methods share these terms.", "rates": "Transition-state theory from the free reactants over each saddle, with Eckart's tunnelling. That is in series with their meeting, as hard spheres 5 Å across, and with the products' parting, by detailed balance with such a meeting (or for a single product, with its falling apart at kT/h). They're forward rates, in the limit of high pressure, with any complex in a steady state. An error of 10 kJ/mol changes one eightfold at 300 °C. The shared entropies' error can be tenfold too, and isn't in the spread."}, "known_errors": ["Against measurements on small molecules, ωB97M-V missed three of our five marks. Its reaction enthalpies are off by 7 kJ/mol on average (8%) in 27 cases with no transition metal, which passed, and by 20 (24%) in 14 with one, which missed. Its 16 rates of abstraction are off threefold on average, which passed. Its 12 other rates are off twentyfold, and their changes between like cases by 106%, which missed. The worst are its only two of transition metals: Ti(NMe2)4 with NH3 is ten million times too slow, for no known reason, and Fe(CO)4 with H2, which changes spin, 20,000 times too fast. Its 20 activation energies are off by 7 kJ/mol (42%), which missed. In that order CCSD(T), which lacks that Ti case, is off by 6%, 16%, elevenfold, eightfold and 21%. Four more cases have no calculated rate. Nearly all the rates are of silanes and germanes, and none is of Mo, W, Ru, Rh or Ir, nor of an exchange between centres, a silylation, an addition to an oxo or a transfer of O.", "In 47 random cases with a rate, most of them small, a separate search from other random starts gave one over ten times higher in 1 (2%), by 300,000 times, and over ten times lower in 2.", "DFT refines only the potential's lowest saddle for a stage, unless that fails. "], "molecules": {"Rh(CH2CHCH2)3": {"spin": "singlet", "reacting_bonds": ["Rh–C 2.13 Å, order 0.49; summed over that group's 3 donor atoms, 1.77"], "charges_e": ["Rh +0.39"], "dipole_D": 0.42, "symmetry_number": 1}, "CH3OH": {"spin": "singlet", "reacting_bonds": ["H–O 0.96 Å, order 0.98"], "dipole_D": 1.78, "symmetry_number": 1}, "Rh(CH2CHCH2)2(CH3O)": {"spin": "singlet", "reacting_bonds": ["Rh–O 1.99 Å, order 0.64"], "charges_e": ["Rh +0.45"], "dipole_D": 3.48, "symmetry_number": 1}, "CH3CHCH2": {"spin": "singlet", "reacting_bonds": ["H–C 1.10 Å, order 0.96"], "dipole_D": 0.39, "symmetry_number": 1}}, "reaction_enthalpy_at_298_K_kJ_mol": {"ωB97M-V": 63.7, "PW6B95-D3(BJ)": 59.1, "PBE0-D3(BJ)": 66.6, "r²SCAN-D4": 53.6, "range": "13.0 kJ/mol, 21% of their mean size", "signs": "agree"}, "of_which_zero_point_kJ_mol": -5.1, "reaction_entropy_at_298_K_J_mol_K": 28.5, "ωB97M-V_reaction_free_energy_at_1_bar_kJ_mol": {"100 °C": 53.3, "200 °C": 50.9, "300 °C": 48.6, "400 °C": 46.5}, "paths": [{"whole_spin": "singlet", "tries": 184, "path": "The lowest found. A lower one may exist.", "stages": [{"saddle_between": "the reactants' complex and the products' complex, by descents on the potential, whose saddle is like this one", "imaginary_mode_cm-1": "1296i", "enthalpy_over_the_free_reactants_at_298_K_kJ_mol": {"ωB97M-V": 51.7, "PW6B95-D3(BJ)": 52.1, "PBE0-D3(BJ)": 43.6, "r²SCAN-D4": 26.1, "range": "26.0 kJ/mol, 60% of their mean size", "signs": "agree"}, "of_which_zero_point_kJ_mol": -5.9, "entropy_at_298_K_J_mol_K": -179.7, "parting": ["Rh–C 2.30 Å, order 0.51; summed over that group's 3 donor atoms, 0.71", "H–O 1.27 Å, order 0.36"], "forming": ["Rh–O 2.13 Å, order 0.41", "H–C 1.34 Å, order 0.59"], "charge_on_the_first_reactants_atoms_e": 0.11, "structure_Å": "Rh 0.00 0.00 0.00; C -0.49 1.29 1.64; H 0.35 1.16 2.32; H -0.81 2.32 1.47; C -1.47 0.26 1.54; H -2.47 0.51 1.18; C -1.08 -1.09 1.56; H -1.81 -1.85 1.29; H -0.24 -1.41 2.19; C 0.08 -1.91 -1.26; H -0.62 -2.59 -0.77; H -0.22 -1.58 -2.26; C 1.45 -2.12 -1.06; H 2.12 -1.63 -1.77; C 2.07 -2.75 0.05; H 3.13 -3.00 -0.06; H 1.47 -3.48 0.61; C -1.39 0.73 -1.43; H -2.36 1.10 -1.08; H -1.45 0.04 -2.27; C -0.28 1.62 -1.33; H -0.39 2.58 -0.82; C 1.01 1.13 -1.59; H 1.17 0.40 -2.38; H 1.88 1.75 -1.33; C 2.81 0.31 1.14; H 2.55 1.38 1.23; H 3.52 0.06 1.95; H 3.32 0.17 0.17; O 1.65 -0.49 1.24; H 1.97 -1.63 0.79"}], "lowest_complexes_found": [{"what": "the products' complex", "enthalpy_over_the_free_reactants_at_298_K_kJ_mol": {"ωB97M-V": 7.2, "PW6B95-D3(BJ)": 9.6, "PBE0-D3(BJ)": 18.2, "r²SCAN-D4": 4.7, "range": "13.5 kJ/mol, 136% of their mean size", "signs": "agree"}, "entropy_at_298_K_J_mol_K": -161.9, "parting": ["Rh–C 2.46 Å, order 0.33; summed over that group's 3 donor atoms, 0.61", "H–O 2.48 Å, order 0.00"], "forming": ["Rh–O 2.08 Å, order 0.59", "H–C 1.10 Å, order 0.95"], "charge_on_the_first_reactants_atoms_e": 0.32}]}], "rates": {"°C": [100, 200, 300, 400], "log10_rate_constant_cm3_per_molecule_and_s": {"ωB97M-V": [-23.1, -21.4, -20.2, -19.4], "PW6B95-D3(BJ)": [-23.1, -21.4, -20.2, -19.4], "PBE0-D3(BJ)": [-21.9, -20.5, -19.5, -18.7], "r²SCAN-D4": [-19.5, -18.5, -17.9, -17.4], "range": [3.6, 2.9, 2.3, 2.0]}, "ωB97M-V_log10_chance_per_collision": [-13.7, -12.0, -10.9, -10.1], "ωB97M-V_limited_at_300_°C_by": "a saddle", "ωB97M-V_tunnelling_factor_at_the_highest_saddle": [1.0, 1.0, 1.0, 1.0]}, "run_times": ["search over shapes, conformers and spins, with the learned potential OrbMol-v2 (25 atoms): 241 s on 16 vCPUs (AMD EPYC).", "ωB97X-D3(BJ) relaxations and vibrations, and single points in four functionals, in PySCF, 2 runs (22 to 25 atoms): 2,402 to 2,452 s each on 8 vCPUs (AMD EPYC).", "search over shapes, conformers and spins, with the learned potential OrbMol-v2, 3 runs (6 to 22 atoms): 12 to 140 s each on 4 vCPUs (AMD EPYC, Intel Xeon).", "ωB97X-D3(BJ) relaxations and vibrations, and single points in four functionals, in PySCF, 2 runs (6 to 9 atoms): 31 to 117 s each on 4 vCPUs (AMD EPYC).", "search for a reaction's path, with the learned potential OrbMol-v2, 2 runs (31 atoms): 1,540 to 1,934 s each on 16 vCPUs (AMD EPYC).", "ωB97X-D3(BJ) saddle search and vibrations, and single points in four functionals, in PySCF (31 atoms): 1,736 s on 16 vCPUs (AMD EPYC).", "ωB97X-D3(BJ) relaxation of a complex, its vibrations, and single points in four functionals, in PySCF (31 atoms): 3,745 s on 16 vCPUs (AMD EPYC)."]}